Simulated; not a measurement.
{"series": "Adsorption of CCTBA on monoclinic HfO₂(-111)", "what_changes": "how the surface is ended", "about": "These values are gathered from the members' own records, and the series may have further members that aren't given here. A pair of members is compared in the methods that have both. The methods disagree on it if two put it in opposite orders, each by more than any stated margin, and it's otherwise too close to tell if one is within that margin. Signs are counted likewise. A percentage is null where the mean size is within the margin. Agreement between methods doesn't show that they're right.", "quantities": [{"quantity": "adsorption energy, in eV", "methods_and_checks": ["Plane-wave PAW DFT, with one adsorbate in a periodic slab's cell. A learned potential proposed the poses, r²SCAN+rVV10 relaxed the best, and the other functionals took its lowest structure, which they relaxed again on metals and left as it was elsewhere, so another form may be lower in them. Each value is for the lowest structure found in which the adsorbate stays whole, counted from the clean slab and the free adsorbate, and is negative for binding. A member that reacted in every start, or in effect in its lowest structure, is missing. Reactions weren't searched for and no barrier was calculated, so a member with no remark on a lower product may be only metastable too. Members can also differ in their cell, as each one's coverage shows, and unlike surfaces in their slab's thickness and in how fully they're ended."], "members": [{"member": "bare monoclinic HfO₂(-111)", "note": "0.8 per nm²; O bonded to the surface's Hf at 2.20 Å; the search also met a lower product of a reaction, at -2.33 eV in r²SCAN+rVV10; its class is unchecked against measurements", "r²SCAN+rVV10": -1.96, "rev-vdW-DF2": -1.39, "RPBE-D3": -0.87, "HSE06-D3": -2.04, "ωB97M-V": -1.83}, {"member": "chlorinated monoclinic HfO₂(-111), with 2.3 terminal Cl and 6.9 bridging Cl per nm²", "note": "0.8 per nm²; no bond to the surface; its class is unchecked against measurements", "r²SCAN+rVV10": -0.8, "rev-vdW-DF2": -0.68, "RPBE-D3": -0.74, "HSE06-D3": -0.97, "ωB97M-V": -0.93}, {"member": "fluorinated monoclinic HfO₂(-111), with 18.3 F per nm²", "note": "0.8 per nm²; O bonded to the surface's Hf at 2.42 Å, with 1 Hf–F bond of the slab opened; counted from a metastable form of the clean slab; its class is unchecked against measurements", "r²SCAN+rVV10": -0.98, "rev-vdW-DF2": -0.64, "RPBE-D3": -0.49, "HSE06-D3": -1.04, "ωB97M-V": -1.01}, {"member": "hydroxylated monoclinic HfO₂(-111), with 2.3 terminal OH and 2.3 bridging OH per nm²", "note": "0.8 per nm²; O bonded to the surface's Hf at 2.62 Å; its class is unchecked against measurements", "r²SCAN+rVV10": -1.26, "rev-vdW-DF2": -0.87, "RPBE-D3": -0.72, "HSE06-D3": -1.22, "ωB97M-V": -1.25}, {"member": "hydroxylated monoclinic HfO₂(-111), with 2.3 terminal OH, 2.3 bridging OH and 2.3 H₂O per nm²", "note": "0.8 per nm²; O bonded to the surface's Hf at 2.61 Å; its class is unchecked against measurements", "r²SCAN+rVV10": -1.02, "rev-vdW-DF2": -0.74, "RPBE-D3": -0.8, "HSE06-D3": -1.06, "ωB97M-V": -1.02}], "agreement": {"margin": 0.05, "all methods": {"on_each_member's_sign": {"agree": 5, "disagree": 0}, "on_each_pair's_order": {"agree": 6, "disagree": 2, "too_close_to_tell": 2}}, "rev-vdW-DF2 against r²SCAN+rVV10": {"on_each_member's_sign": {"agree": 5, "disagree": 0}, "on_each_pair's_order": {"agree": 8, "disagree": 0, "too_close_to_tell": 2}, "mean_difference": 0.34, "mean_absolute_difference_as_percent_of_the_mean_size": 28.2, "mean_absolute_difference_in_changes_between_members_as_percent_of_their_mean_size": 38.8}, "RPBE-D3 against r²SCAN+rVV10": {"on_each_member's_sign": {"agree": 5, "disagree": 0}, "on_each_pair's_order": {"agree": 6, "disagree": 2, "too_close_to_tell": 2}, "mean_difference": 0.48, "mean_absolute_difference_as_percent_of_the_mean_size": 39.9, "mean_absolute_difference_in_changes_between_members_as_percent_of_their_mean_size": 91.5}, "HSE06-D3 against r²SCAN+rVV10": {"on_each_member's_sign": {"agree": 5, "disagree": 0}, "on_each_pair's_order": {"agree": 9, "disagree": 0, "too_close_to_tell": 1}, "mean_difference": -0.062, "mean_absolute_difference_as_percent_of_the_mean_size": 6.5, "mean_absolute_difference_in_changes_between_members_as_percent_of_their_mean_size": 17.7}, "ωB97M-V against r²SCAN+rVV10": {"on_each_member's_sign": {"agree": 5, "disagree": 0}, "on_each_pair's_order": {"agree": 9, "disagree": 0, "too_close_to_tell": 1}, "mean_difference": -0.004, "mean_absolute_difference_as_percent_of_the_mean_size": 5.0, "mean_absolute_difference_in_changes_between_members_as_percent_of_their_mean_size": 21.5}}}]}